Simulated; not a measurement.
{"series": "Ta at the Σ3 (111)[1-10] symmetric tilt boundary of bcc metals", "what_changes": "the host", "about": "These values are gathered from the members' own records, and the series may have further members that aren't given here. A pair of members is compared in the methods that have both. The methods disagree on it if two put it in opposite orders, each by more than any stated margin, and it's otherwise too close to tell if one is within that margin. Signs are counted likewise. A percentage is null where the mean size is within the margin. Agreement between methods doesn't show that they're right.", "quantities": [{"quantity": "segregation energy, in eV: the guest's lowest form at the boundary less its lowest in the bulk, so negative where it's bound", "methods_and_checks": ["r²SCAN relaxations, from a learned potential's search, with the other methods as single points on those structures, scaled to their own lattices. They're at 0 K, with one guest in a small periodic cell. In our tests on 14 cases in metals, twice the area moved the lowest segregation energy by 0.04 eV on average (6% of the mean size, and at most 0.20 eV), and the change in the work of separation by 0.05 eV on average (5% of the mean size, and at most 0.39 eV). Harder searches on other potentials found a form over 0.05 eV lower, in the bulk or at the boundary, in none of 40 random cases, and on the faces in 1 of 40. This sort missed its lab check, of segregation energies in metals. Differences between guests' enthalpies in one metal were off by 0.43 eV, or 139% of their measured size. The median of three of our higher-energy boundaries stood for a polycrystal. Ours is the lowest site's energy at 0 K, while a measurement is made hot, and averages over many sites."], "members": [{"member": "Mo", "r²SCAN": 0.02, "PBEsol": 0.03, "RPBE": 0.03}, {"member": "W", "r²SCAN": -0.22, "PBEsol": -0.14, "RPBE": -0.19}], "agreement": {"margin": 0.05, "all methods": {"on_each_member's_sign": {"agree": 1, "disagree": 0, "too_close_to_tell": 1}, "on_each_pair's_order": {"agree": 1, "disagree": 0}}, "PBEsol against r²SCAN": {"on_each_member's_sign": {"agree": 1, "disagree": 0, "too_close_to_tell": 1}, "on_each_pair's_order": {"agree": 1, "disagree": 0}, "mean_difference": 0.045, "mean_absolute_difference_as_percent_of_the_mean_size": 37.5, "mean_absolute_difference_in_changes_between_members_as_percent_of_their_mean_size": 29.2}, "RPBE against r²SCAN": {"on_each_member's_sign": {"agree": 1, "disagree": 0, "too_close_to_tell": 1}, "on_each_pair's_order": {"agree": 1, "disagree": 0}, "mean_difference": 0.02, "mean_absolute_difference_as_percent_of_the_mean_size": 16.7, "mean_absolute_difference_in_changes_between_members_as_percent_of_their_mean_size": 8.3}}}, {"quantity": "change in the ideal work of separation, in eV for each guest, when the boundary is parted into two free faces, with the guest in its lowest form on or just under either face", "methods_and_checks": ["r²SCAN relaxations, from a learned potential's search, with the other methods as single points on those structures, scaled to their own lattices. They're at 0 K, with one guest in a small periodic cell. In our tests on 14 cases in metals, twice the area moved the lowest segregation energy by 0.04 eV on average (6% of the mean size, and at most 0.20 eV), and the change in the work of separation by 0.05 eV on average (5% of the mean size, and at most 0.39 eV). Harder searches on other potentials found a form over 0.05 eV lower, in the bulk or at the boundary, in none of 40 random cases, and on the faces in 1 of 40. This sort passed its lab check, of the sign of a guest's effect on cohesion in metals. Most of those measurements are loose, and the size of the change is unchecked."], "members": [{"member": "Mo", "r²SCAN": -0.09, "PBEsol": -0.09, "RPBE": -0.08}, {"member": "W", "r²SCAN": 0.07, "PBEsol": 0.0, "RPBE": 0.08}], "agreement": {"margin": 0.05, "all methods": {"on_each_member's_sign": {"agree": 1, "disagree": 0, "too_close_to_tell": 1}, "on_each_pair's_order": {"agree": 1, "disagree": 0}}, "PBEsol against r²SCAN": {"on_each_member's_sign": {"agree": 1, "disagree": 0, "too_close_to_tell": 1}, "on_each_pair's_order": {"agree": 1, "disagree": 0}, "mean_difference": -0.035, "mean_absolute_difference_as_percent_of_the_mean_size": 43.8, "mean_absolute_difference_in_changes_between_members_as_percent_of_their_mean_size": 43.8}, "RPBE against r²SCAN": {"on_each_member's_sign": {"agree": 2, "disagree": 0}, "on_each_pair's_order": {"agree": 1, "disagree": 0}, "mean_difference": 0.01, "mean_absolute_difference_as_percent_of_the_mean_size": 12.5, "mean_absolute_difference_in_changes_between_members_as_percent_of_their_mean_size": 0.0}}}]}